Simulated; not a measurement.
{"material": "P2₁/c La₂Si₂O₇(011) on Fd-3m Si(110)", "family": "junctions of semiconductors and insulators", "design": {"substrate": "Si", "film": "La2Si2O7", "fit": 1}, "method": "One abrupt interface between two stoichiometric slabs in vacuum, at 0 K, with the film strained to the substrate. Indices are on the axes of each space group's standard setting. Each crystal was relaxed beforehand in r²SCAN+rVV10 in VASP. The learned potential PET-MAD ranked its faces and endings, and with D3 chose the arrangement, and but for magnetic metals and some other magnets set the film's thinning and inner displacements and each slab's far face, which DFT holds as they are. r²SCAN+rVV10 in our DFT code (PAW, 480 eV, dipole correction) relaxed up to 6 Å on each side of the interface, and the same atoms of each slab alone, for up to three pairs of endings. The values are those of the pair with the highest work of separation less the cost of its two cuts, which is the potential's less what the bare slabs gain in DFT. Band edges are those of the unstrained bulk crystals in HSE06, plus any spin–orbit shift from r²SCAN in VASP, lined up by the atoms' potentials in each slab's middle, and followed to the interface along any field there.", "check_against_measurements": {"summary": "The valence offsets were compared with published measurements on 103 pairs, whatever face was measured, and the conduction offsets on 40, many of them derived from measured gaps. They were 0.91 and 0.93 eV off (root mean square). Half of the valence offsets were within 0.38 eV, but 19 missed by over 1 eV, and the worst by 3.9 eV. Sorted afterwards, those with a face that is said to be made neutral by a partly filled plane, or with a warning of a field, did no better than predicting no change, and those with a gap of over 6 eV were about 1.2 eV off. The work and the dipole are unchecked. About a fifth of the library was added after this comparison: most of its magnets, ordered alloys and semimetals, every crystal of over 24 atoms, and those with Pr, Nd or a noble gas.", "properties": {"valence offset": {"bar": "missed, with a mean error in a change of 0.92 eV, against a bar of 0.35 and 1.76 for predicting no change", "least_change_taken_as_resolved": "0.95 eV"}, "conduction offset": {"bar": "missed, with a mean error in a change of 0.70 eV, against a bar of 0.35 and 1.42 for predicting no change", "least_change_taken_as_resolved": "0.95 eV"}}}, "known_limit": "Our DFT code often warns that a k-mesh, which is shifted off Γ, lacks the crystal's symmetry. For 107 bulk crystals with that warning, the HSE06 gaps were within 0.1 eV of VASP's. Its effect on the slabs is untested.", "warnings": ["Only those faces of La₂Si₂O₇ that have small cells were tried, so it may have one of lower energy.", "Nothing tests how far the two crystals would react in time, or whether this interface could be grown. Other faces, endings or oxygen contents can give very different values."], "caution": "Some of these results are doubtful; see the notes after them.", "substrate": {"formula": "Si", "space_group": "Fd-3m", "lattice_lengths_A": [5.431, 5.431, 5.431], "face": "(110)", "cells_in_the_ending": 1, "outer_planes_before_relaxing": "Si₂, Si₂ at 1.9 Å", "hse06_gap_eV": 1.12, "r2scan_rvv10_gap_without_spin_orbit_coupling_eV": 0.72, "spin_orbit_coupling_included": false, "bare_ionisation_energy_eV": 5.52, "bare_electron_affinity_eV": 4.41}, "film": {"formula": "La2Si2O7", "space_group": "P2_1/c", "lattice_lengths_A": [5.424, 8.746, 14.177], "face": "(011)", "cells_in_the_ending": 1, "outer_planes_before_relaxing": "La, La at 0.4 Å, O₂ at 0.9 Å, O₃ at 1.4 Å (the cut goes through a plane of La₂O, and leaves it partly filled, with La)", "on_the_relaxed_bare_face": "each element's outermost atom lies at a depth of 0.0 Å for La, 0.2 Å for O and 1.2 Å for Si", "note": "The lattice lengths are the unstrained crystal's, and the bare levels the strained film's.", "hse06_gap_eV": 6.95, "r2scan_rvv10_gap_without_spin_orbit_coupling_eV": 5.57, "spin_orbit_coupling_included": true, "bare_ionisation_energy_eV": 5.05, "bare_electron_affinity_eV": -1.9}, "fit": "1 cell of La₂Si₂O₇(011) on 4 of Si(110), with [100] along [001], in 83.4 Å² and 236 atoms; the film is strained by +0.2% and −2.7% in the plane and +1.2% along its normal", "values": {"valence_offset_eV": -2.55, "conduction_offset_eV": 3.28, "work_of_separation_J_per_m2": 0.98, "shortest_distance_across_A": 1.71, "interface_dipole_eV": -3.02, "alignment": "straddling (type I), with the lower conduction edge in Si and the higher valence edge in Si"}, "standard_errors": {}, "definitions": {"valence_offset_eV": "The film's valence edge less the substrate's.", "conduction_offset_eV": "The film's conduction edge less the substrate's.", "work_of_separation_J_per_m2": "The energy to part the interface into two relaxed slabs, with the film still strained.", "shortest_distance_across_A": "The shortest distance between an atom of the substrate and one of the film.", "interface_dipole_eV": "How far joining raises the film's levels against the substrate's, from where a common vacuum level puts them."}, "search": ["the learned potential PET-MAD, with D3's dispersion, relaxed 32 placings, and has a work of separation of 1.05 J/m² for this one", "Si ends, before relaxing and in one cell of its face, in Si₂, Si₂ at 1.9 Å", "La₂Si₂O₇ ends, before relaxing and in one cell of its face, in La, La at 0.4 Å, O₂ at 0.9 Å, O₃ at 1.4 Å (the cut goes through a plane of La₂O, and leaves it partly filled, with La)", "the far face of Si, away from the interface, is capped with hydrogen, which the count of atoms includes"], "other_endings": [], "bonding": "shortest distance across 1.71 Å (O–Si, the film's atom first); contacts within 1.17 times their covalent radii and 0.7 Å of both atoms' shortest: O–Si 2.4 per nm² at 1.71–1.75 Å, La–Si 4.8 per nm² at 3.09–3.36 Å", "structure": {"cell_A": [[0.0, 5.431, 0.0], [-15.361, 0.0, 0.0], [0.0, 0.0, 60.48]], "symbols": "Si Si Si Si Si Si Si Si Si Si Si Si Si Si Si Si Si Si Si Si Si Si Si Si H H Si Si Si Si Si Si Si Si Si Si Si Si Si Si Si Si Si Si Si Si Si Si Si Si H H Si Si Si Si Si Si Si Si Si Si Si Si Si Si Si Si Si Si Si Si Si Si Si Si H H Si Si Si Si Si Si Si Si Si Si Si Si Si Si Si Si Si Si Si Si Si Si Si Si H H La La O O O O O La O Si O O Si O Si Si O O O La O O O O La O O O Si Si O Si O O Si O La O O O O O La La La La O O O O O La O Si O O Si O Si Si O O O La O O O O La O O O Si Si O Si O O Si O La O O O O O La La La La O O O O O La O Si O O Si O Si Si O O O La O O O O La O O O Si Si O Si O O Si O La O O O O O La La", "substrate_atoms": 104, "positions_from_the_learned_potential_A": [[-11.51, 1.35, 8.69], [-9.59, 0.02, 8.68], [-9.59, 4.08, 10.58], [-11.52, 2.72, 10.59], [-11.52, 1.36, 12.5], [-9.6, 0.0, 12.5], [-9.6, 4.07, 14.41], [-11.52, 2.72, 14.41], [-11.52, 1.36, 16.33], [-9.6, 0.0, 16.33], [-9.6, 4.07, 18.25], [-11.52, 2.72, 18.25], [-11.52, 1.36, 20.17], [-9.6, 0.0, 20.17], [-9.6, 4.07, 22.09], [-11.52, 2.72, 22.09], [-11.52, 1.36, 24.01], [-9.6, 0.0, 24.01], [-9.56, 4.06, 25.92], [-11.51, 2.73, 25.91], [-11.51, 1.33, 27.77], [-9.61, 5.38, 27.84], [-9.81, 3.99, 29.68], [-11.55, 2.44, 29.8], [-11.51, 2.22, 7.47], [-9.59, 4.58, 7.47], [-7.67, 1.35, 8.69], [-5.75, 0.02, 8.68], [-5.75, 4.08, 10.58], [-7.67, 2.72, 10.59], [-7.68, 1.36, 12.5], [-5.76, 0.0, 12.5], [-5.76, 4.07, 14.41], [-7.68, 2.72, 14.41], [-7.68, 1.36, 16.33], [-5.76, 0.0, 16.33], [-5.76, 4.07, 18.25], [-7.68, 2.72, 18.25], [-7.68, 1.36, 20.17], [-5.76, 0.0, 20.17], [-5.76, 4.07, 22.09], [-7.68, 2.72, 22.09], [-7.68, 1.36, 24.01], [-5.76, 0.0, 24.01], [-5.78, 4.08, 25.95], [-7.67, 2.66, 26.04], [-7.68, 1.33, 28.08], [-5.72, 0.02, 27.88], [-5.55, 3.79, 29.48], [-7.68, 2.97, 29.97], [-7.67, 2.22, 7.47], [-5.75, 4.58, 7.47], [-3.83, 1.35, 8.69], [-1.91, 0.02, 8.68], [-1.91, 4.08, 10.58], [-3.83, 2.72, 10.59], [-3.84, 1.36, 12.5], [-1.92, 0.0, 12.5], [-1.92, 4.07, 14.41], [-3.84, 2.72, 14.41], [-3.84, 1.36, 16.33], [-1.92, 0.0, 16.33], [-1.92, 4.07, 18.25], [-3.84, 2.72, 18.25], [-3.84, 1.36, 20.17], [-1.92, 0.0, 20.17], [-1.92, 4.07, 22.09], [-3.84, 2.72, 22.09], [-3.84, 1.36, 24.01], [-1.92, 0.0, 24.01], [-1.93, 4.06, 25.91], [-3.86, 2.73, 25.93], [-3.83, 1.42, 27.88], [-1.98, 5.41, 27.81], [-2.07, 4.18, 29.78], [-3.72, 2.49, 30.0], [-3.83, 2.22, 7.47], [-1.91, 4.58, 7.47], [-15.35, 1.35, 8.69], [-13.43, 0.02, 8.68], [-13.43, 4.08, 10.58], [-15.36, 2.72, 10.59], [-15.36, 1.36, 12.5], [-13.44, 0.0, 12.5], [-13.44, 4.07, 14.41], [0.0, 2.72, 14.41], [0.0, 1.36, 16.33], [-13.44, 0.0, 16.33], [-13.44, 4.07, 18.25], [0.0, 2.72, 18.25], [0.0, 1.36, 20.17], [-13.44, 0.0, 20.17], [-13.44, 4.07, 22.09], [-15.36, 2.72, 22.09], [-15.36, 1.36, 24.01], [-13.44, 0.0, 24.01], [-13.46, 4.06, 25.9], [-0.01, 2.7, 25.96], [-0.06, 1.32, 27.89], [-13.45, 0.02, 27.77], [-13.36, 3.8, 29.36], [-0.12, 2.89, 29.69], [-15.35, 2.22, 7.47], [-13.43, 4.58, 7.47], [-5.86, 3.09, 53.01], [-11.6, 3.3, 52.88], [-4.22, 1.53, 52.8], [-3.96, 4.31, 52.48], [-12.02, 0.15, 52.6], [-13.51, 2.89, 52.12], [-7.01, 4.85, 52.32], [-2.01, 2.89, 51.76], [-10.29, 1.84, 51.57], [-3.99, 0.32, 51.73], [-7.07, 1.96, 51.46], [-10.07, 4.51, 51.48], [-11.01, 0.4, 51.37], [-0.18, 4.26, 51.06], [-6.79, 0.4, 51.04], [-14.51, 3.02, 50.87], [-2.61, 0.66, 51.0], [-0.15, 1.75, 50.75], [-5.2, 0.3, 50.63], [-8.81, 3.12, 50.08], [-11.62, 0.36, 49.82], [-7.65, 5.37, 49.77], [-2.39, 3.45, 49.65], [-13.61, 3.14, 49.51], [-1.1, 0.25, 49.17], [-4.69, 2.9, 48.59], [-9.72, 1.64, 48.42], [-7.31, 2.7, 48.25], [-10.78, 0.41, 48.43], [-3.11, 3.09, 48.26], [-9.91, 4.48, 48.16], [-14.12, 3.08, 47.99], [-15.15, 4.31, 47.64], [-2.53, 1.74, 47.57], [-5.9, 2.9, 47.55], [-14.93, 1.73, 47.56], [-7.77, 0.3, 47.44], [-2.78, 4.32, 47.26], [-11.61, 0.72, 47.09], [-12.89, 3.37, 47.0], [-5.93, 4.25, 46.63], [-5.82, 1.67, 46.45], [-10.67, 2.98, 46.27], [-13.57, 0.23, 46.08], [-1.08, 3.03, 45.84], [-3.98, 0.28, 45.65], [-8.84, 1.57, 45.48], [-8.73, 4.43, 45.29], [-1.77, 5.3, 44.93], [-3.04, 2.52, 44.83], [-11.88, 4.36, 44.66], [-6.89, 2.95, 44.49], [-15.09, 1.52, 44.37], [-8.76, 0.35, 44.38], [-12.13, 1.51, 44.35], [-14.87, 4.37, 44.28], [-0.54, 0.17, 43.94], [-4.77, 4.23, 43.82], [-11.57, 0.16, 43.65], [-3.91, 2.88, 43.53], [-7.39, 0.63, 43.59], [-4.94, 1.63, 43.42], [-9.99, 0.34, 43.33], [-13.46, 2.99, 42.84], [-0.99, 0.17, 42.38], [-12.36, 5.21, 42.31], [-7.02, 3.44, 42.25], [-3.02, 3.05, 42.18], [-5.92, 0.24, 41.71], [-9.39, 2.89, 41.23], [-14.44, 1.59, 41.13], [-11.98, 2.59, 40.96], [-0.1, 0.34, 41.03], [-7.81, 3.06, 40.91], [-14.6, 4.42, 40.74], [-3.47, 3.05, 40.62], [-4.5, 4.28, 40.28], [-7.25, 1.71, 40.2], [-10.61, 2.87, 40.18], [-4.28, 1.7, 40.19], [-12.48, 0.27, 40.07], [-7.5, 4.3, 39.89], [-0.97, 0.69, 39.72], [-2.25, 3.34, 39.63], [-10.64, 4.22, 39.26], [-10.54, 1.64, 39.08], [-0.03, 2.95, 38.91], [-2.93, 0.2, 38.72], [-5.8, 3.0, 38.47], [-8.7, 0.25, 38.28], [-13.55, 1.55, 38.11], [-13.45, 4.41, 37.92], [-6.49, 5.27, 37.56], [-7.76, 2.5, 37.47], [-1.23, 4.33, 37.3], [-11.61, 2.92, 37.12], [-4.45, 1.49, 37.0], [-13.49, 0.32, 37.02], [-1.53, 1.49, 36.95], [-4.22, 4.33, 36.93], [-5.25, 0.14, 36.58], [-9.41, 4.2, 36.35], [-0.94, 0.13, 36.26], [-8.56, 2.82, 36.09], [-12.06, 0.55, 36.33], [-9.65, 1.63, 36.06], [-14.7, 0.32, 35.97], [-2.94, 2.98, 35.31], [-5.8, 0.07, 35.07], [-1.69, 5.21, 34.89], [-12.1, 3.42, 35.02], [-7.67, 2.88, 34.69], [-10.62, 0.07, 34.48], [-14.14, 2.52, 33.44], [-4.02, 1.48, 33.74], [-1.42, 2.6, 33.41], [-4.97, 0.16, 33.67], [-12.55, 2.98, 33.56], [-3.9, 4.39, 33.5], [-8.38, 2.82, 33.2], [-9.17, 4.2, 33.03], [-11.88, 1.59, 33.1], [-0.1, 3.1, 32.68], [-9.14, 1.42, 33.12], [-2.17, 0.38, 32.66], [-12.24, 4.27, 32.65], [-6.05, 0.13, 32.47], [-7.52, 2.72, 31.7], [-15.31, 4.67, 32.4], [-0.03, 2.17, 31.25], [-7.99, 0.2, 31.57], [-13.39, 0.51, 31.71]], "relaxed_positions_A": [[-11.51, 1.35, 8.69], [-9.59, 0.02, 8.68], [-9.59, 4.08, 10.58], [-11.52, 2.72, 10.59], [-11.52, 1.36, 12.5], [-9.6, 0.0, 12.5], [-9.6, 4.07, 14.41], [-11.52, 2.72, 14.41], [-11.52, 1.36, 16.33], [-9.6, 0.0, 16.33], [-9.6, 4.07, 18.25], [-11.52, 2.72, 18.25], [-11.52, 1.36, 20.17], [-9.6, 0.0, 20.17], [-9.6, 4.07, 22.09], [-11.52, 2.72, 22.09], [-11.52, 1.36, 24.01], [-9.6, 0.0, 24.01], [-9.58, 4.08, 25.93], [-11.51, 2.74, 25.91], [-11.54, 1.37, 27.8], [-9.63, 5.39, 27.88], [-9.76, 4.0, 29.72], [-11.5, 2.49, 29.89], [-11.51, 2.22, 7.47], [-9.59, 4.58, 7.47], [-7.67, 1.35, 8.69], [-5.75, 0.02, 8.68], [-5.75, 4.08, 10.58], [-7.67, 2.72, 10.59], [-7.68, 1.36, 12.5], [-5.76, 0.0, 12.5], [-5.76, 4.07, 14.41], [-7.68, 2.72, 14.41], [-7.68, 1.36, 16.33], [-5.76, 0.0, 16.33], [-5.76, 4.07, 18.25], [-7.68, 2.72, 18.25], [-7.68, 1.36, 20.17], [-5.76, 0.0, 20.17], [-5.76, 4.07, 22.09], [-7.68, 2.72, 22.09], [-7.68, 1.36, 24.01], [-5.76, 0.0, 24.01], [-5.78, 4.07, 25.93], [-7.68, 2.68, 26.04], [-7.69, 1.31, 28.07], [-5.73, 0.01, 27.87], [-5.51, 3.69, 29.39], [-7.65, 2.93, 29.96], [-7.67, 2.22, 7.47], [-5.75, 4.58, 7.47], [-3.83, 1.35, 8.69], [-1.91, 0.02, 8.68], [-1.91, 4.08, 10.58], [-3.83, 2.72, 10.59], [-3.84, 1.36, 12.5], [-1.92, 0.0, 12.5], [-1.92, 4.07, 14.41], [-3.84, 2.72, 14.41], [-3.84, 1.36, 16.33], [-1.92, 0.0, 16.33], [-1.92, 4.07, 18.25], [-3.84, 2.72, 18.25], [-3.84, 1.36, 20.17], [-1.92, 0.0, 20.17], [-1.92, 4.07, 22.09], [-3.84, 2.72, 22.09], [-3.84, 1.36, 24.01], [-1.92, 0.0, 24.01], [-1.96, 4.08, 25.92], [-3.86, 2.72, 25.94], [-3.88, 1.44, 27.9], [-2.03, 5.39, 27.85], [-2.05, 4.14, 29.8], [-3.7, 2.47, 30.09], [-3.83, 2.22, 7.47], [-1.91, 4.58, 7.47], [-15.35, 1.35, 8.69], [-13.43, 0.02, 8.68], [-13.43, 4.08, 10.58], [-15.36, 2.72, 10.59], [-15.36, 1.36, 12.5], [-13.44, 0.0, 12.5], [-13.44, 4.07, 14.41], [0.0, 2.72, 14.41], [0.0, 1.36, 16.33], [-13.44, 0.0, 16.33], [-13.44, 4.07, 18.25], [0.0, 2.72, 18.25], [0.0, 1.36, 20.17], [-13.44, 0.0, 20.17], [-13.44, 4.07, 22.09], [-15.36, 2.72, 22.09], [-15.36, 1.36, 24.01], [-13.44, 0.0, 24.01], [-13.47, 4.03, 25.9], [-0.04, 2.7, 25.96], [-0.09, 1.29, 27.87], [-13.46, 0.04, 27.77], [-13.36, 3.61, 29.13], [-0.12, 2.82, 29.67], [-15.35, 2.22, 7.47], [-13.43, 4.58, 7.47], [-5.82, 3.03, 53.0], [-11.56, 3.24, 52.87], [-4.18, 1.47, 52.8], [-3.92, 4.25, 52.47], [-11.98, 0.09, 52.6], [-13.47, 2.83, 52.11], [-6.97, 4.8, 52.31], [-1.98, 2.83, 51.75], [-10.25, 1.78, 51.56], [-3.96, 0.27, 51.72], [-7.03, 1.9, 51.45], [-10.03, 4.45, 51.48], [-10.97, 0.34, 51.36], [-0.14, 4.2, 51.05], [-6.75, 0.34, 51.03], [-14.48, 2.96, 50.86], [-2.57, 0.6, 51.0], [-0.11, 1.69, 50.74], [-5.16, 0.25, 50.62], [-8.77, 3.06, 50.08], [-11.58, 0.3, 49.82], [-7.61, 5.31, 49.76], [-2.35, 3.39, 49.65], [-13.57, 3.08, 49.51], [-1.07, 0.19, 49.16], [-4.65, 2.84, 48.59], [-9.68, 1.58, 48.41], [-7.27, 2.65, 48.25], [-10.74, 0.35, 48.42], [-3.07, 3.03, 48.26], [-9.87, 4.42, 48.16], [-14.08, 3.02, 47.98], [-15.11, 4.25, 47.64], [-2.49, 1.68, 47.56], [-5.86, 2.84, 47.54], [-14.89, 1.67, 47.56], [-7.73, 0.24, 47.43], [-2.75, 4.27, 47.26], [-11.58, 0.66, 47.08], [-12.85, 3.31, 46.99], [-5.89, 4.19, 46.62], [-5.78, 1.62, 46.44], [-10.64, 2.92, 46.27], [-13.54, 0.17, 46.08], [-1.05, 2.97, 45.84], [-3.94, 0.22, 45.65], [-8.8, 1.52, 45.47], [-8.69, 4.38, 45.28], [-1.73, 5.24, 44.92], [-3.0, 2.47, 44.83], [-11.84, 4.3, 44.66], [-6.85, 2.89, 44.48], [-15.06, 1.46, 44.36], [-8.72, 0.29, 44.37], [-12.1, 1.46, 44.35], [-14.83, 4.31, 44.28], [-0.5, 0.11, 43.93], [-4.73, 4.17, 43.81], [-11.53, 0.1, 43.65], [-3.87, 2.82, 43.52], [-7.36, 0.57, 43.58], [-4.9, 1.57, 43.42], [-9.95, 0.28, 43.32], [-13.42, 2.93, 42.84], [-0.95, 0.11, 42.37], [-12.32, 5.15, 42.3], [-6.98, 3.38, 42.25], [-2.98, 2.99, 42.17], [-5.88, 0.18, 41.71], [-9.35, 2.83, 41.23], [-14.4, 1.53, 41.13], [-11.94, 2.54, 40.96], [-0.06, 0.28, 41.02], [-7.77, 3.0, 40.9], [-14.56, 4.37, 40.73], [-3.44, 2.99, 40.62], [-4.46, 4.22, 40.27], [-7.21, 1.65, 40.2], [-10.57, 2.81, 40.17], [-4.24, 1.64, 40.19], [-12.44, 0.21, 40.06], [-7.46, 4.24, 39.89], [-0.93, 0.63, 39.72], [-2.21, 3.29, 39.62], [-10.6, 4.16, 39.25], [-10.5, 1.59, 39.08], [0.01, 2.89, 38.9], [-2.89, 0.14, 38.71], [-5.76, 2.94, 38.47], [-8.66, 0.19, 38.28], [-13.51, 1.49, 38.1], [-13.41, 4.35, 37.92], [-6.45, 5.22, 37.55], [-7.72, 2.44, 37.46], [-1.19, 4.27, 37.29], [-11.57, 2.86, 37.12], [-4.41, 1.44, 36.99], [-13.43, 0.26, 37.02], [-1.47, 1.42, 36.93], [-4.18, 4.28, 36.91], [-5.22, 0.08, 36.57], [-9.38, 4.13, 36.32], [-0.88, 0.07, 36.26], [-8.52, 2.76, 36.09], [-12.01, 0.49, 36.31], [-9.61, 1.56, 36.05], [-14.64, 0.26, 35.95], [-2.87, 2.91, 35.37], [-5.78, 0.02, 35.06], [-1.6, 5.12, 34.88], [-12.01, 3.34, 34.95], [-7.62, 2.8, 34.68], [-10.56, 0.01, 34.48], [-14.08, 2.41, 33.4], [-3.92, 1.41, 33.78], [-1.37, 2.53, 33.38], [-4.89, 0.11, 33.69], [-12.49, 2.87, 33.5], [-3.84, 4.32, 33.54], [-8.33, 2.76, 33.2], [-9.12, 4.13, 33.03], [-11.84, 1.47, 33.03], [-0.04, 3.0, 32.65], [-9.1, 1.37, 33.09], [-2.1, 0.27, 32.71], [-12.21, 4.14, 32.54], [-5.9, 0.11, 32.43], [-7.47, 2.67, 31.68], [-15.22, 4.57, 32.33], [0.02, 2.08, 31.21], [-7.87, 0.11, 31.61], [-13.32, 0.4, 31.65]], "largest_force_eV_per_A": 0.039}, "notes_on_the_results": {"warnings": ["Alone, the slab of Si has states deep in its gap, as a face that isn't fully reconstructed does. Its bare levels, the dipole and the work may therefore be far from a real surface's, and so may the line-up where the crystals hardly bond.", "Alone, the slab of La₂Si₂O₇ has states deep in its gap, as a face that isn't fully reconstructed does. Its bare levels, the dipole and the work may therefore be far from a real surface's, and so may the line-up where the crystals hardly bond."]}, "run_times": ["structure search with the learned potential PET-MAD and D3 (236 atoms): 649 s on 16 vCPUs (AMD EPYC).", "r²SCAN+rVV10 potentials and edges of a bulk crystal in our DFT code, 2 runs (2 to 44 atoms): 5 to 11 s each on 16 vCPUs (AMD EPYC, Intel Xeon).", "HSE06 band edges of a bulk crystal in our DFT code (2 atoms): 6 s on 16 vCPUs (Intel Xeon).", "HSE06 band edges of a bulk crystal in our DFT code (44 atoms): 19 s on 60 vCPUs (AMD EPYC).", "r²SCAN+rVV10 relaxation of a slab in our DFT code, 3 runs (104 to 236 atoms): 129 to 1,330 s each on 16 vCPUs (AMD EPYC, Intel Xeon).", "r²SCAN+rVV10 single point of a slab in our DFT code, 3 runs (104 to 236 atoms): 31 to 295 s each on 16 vCPUs (AMD EPYC)."]}